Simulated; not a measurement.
{"reaction": "TaCl5 + BH3 → TaHCl4 + BH2Cl", "what": "Exchange of ligands in the gas: Cl on Ta changes places with H on the B of BH3.", "about": "One reaction of two uncharged molecules in the gas. The first is a precursor for atomic layer or chemical vapour deposition, a fragment of one or the product of its earlier exchanges, and the other a co-reactant, etchant, by-product or radical that it may meet. Such reactions run where doses overlap, and are only analogues of those on a surface. The reaction was listed by rule, so the same pair may react faster in another way, and its molecules may never have been made. Each is taken as a monomer, though some, such as BH3 and many of Al's, dimerise. Formulas show which atoms are joined, and no multiple bonds.", "method": {"program": "PySCF 2.15.1, in Gaussian basis sets with density fitting. Elements beyond Kr have scalar-relativistic core potentials, and lighter ones no relativity.", "search": "The learned potential OrbMol-v2 searched each molecule's shapes, conformers and spins. It sought the path from random guesses with the bonds half made, and by drawing the free molecules together, and followed each saddle down on both sides. Isomers of one complex are taken to interconvert freely.", "structures": "The lowest few forms of each molecule and the lowest path's saddles were relaxed in ωB97X-D3(BJ), in def2-TZVP with def2-SVP on C and H. So were that path's intermediates, and the reactants' complex and the deepest one where the potential binds them by over 34 kJ/mol, in one whole spin. That functional also gave the harmonic vibrations (by finite differences), the dipoles, the Mayer bond orders and the Hirshfeld charges, whose free atoms are spherical, spin-restricted Hartree–Fock ones.", "energies": "Single points on those structures in def2-TZVPD, with no counterpoise correction. ωB97M-V is the main method, and each molecule has the spin that is lowest in it. Open shells are unrestricted, and so is a singlet saddle, pair's complex or molecule with a partly filled d shell, where ωB97X-D3(BJ) finds that lower. Those states were tested for stability only in that functional, from which the others start. The d⁰ molecules of Cr, Ru and Os were tested too, unless a doubt says otherwise, but are taken as open shells only where all four functionals prefer that by 8 kJ/mol or more, since exact exchange favours it. Other singlet molecules are restricted and untested. r²SCAN has no exact exchange, and usually puts barriers too low. Spin–orbit coupling is left out, but for the levels of free O, OH and halogen atoms, which are from separate first-order PBE0 runs in our DFT code.", "CCSD(T)": "On restricted Hartree–Fock orbitals with a frozen core, in def2-TZVPP, plus MP2's change on going to def2-QZVPP. It isn't extrapolated to a complete basis. Transition metals' outer s and p shells, and the d shells of Ga to Br and In to I, are correlated in these valence bases with no counterpoise correction, which overbinds their saddles and complexes (by up to 26 kJ/mol, or 39%, in a few tests in MP2).", "thermal_terms": "Ideal gases at 1 bar, of rigid rotors with unscaled harmonic vibrations, each in one conformer. The entropy of modes under about 100 cm⁻¹ is damped by Grimme's formula. All the methods share these terms.", "rates": "Transition-state theory from the free reactants over each saddle, with Eckart's tunnelling. That is in series with their meeting, as hard spheres 5 Å across, and with the products' parting, by detailed balance with such a meeting (or for a single product, with its falling apart at kT/h). They're forward rates, in the limit of high pressure, with any complex in a steady state. An error of 10 kJ/mol changes one eightfold at 300 °C. The shared entropies' error can be tenfold too, and isn't in the spread."}, "known_errors": ["Against measurements on small molecules, ωB97M-V missed three of our five marks. Its reaction enthalpies are off by 7 kJ/mol on average (8%) in 27 cases with no transition metal, which passed, and by 20 (24%) in 14 with one, which missed. Its 16 rates of abstraction are off threefold on average, which passed. Its 12 other rates are off twentyfold, and their changes between like cases by 106%, which missed. The worst are its only two of transition metals: Ti(NMe2)4 with NH3 is ten million times too slow, for no known reason, and Fe(CO)4 with H2, which changes spin, 20,000 times too fast. Its 20 activation energies are off by 7 kJ/mol (42%), which missed. In that order CCSD(T), which lacks that Ti case, is off by 6%, 16%, elevenfold, eightfold and 21%. Four more cases have no calculated rate. Nearly all the rates are of silanes and germanes, and none is of Mo, W, Ru, Rh or Ir, nor of an exchange between centres, a silylation, an addition to an oxo or a transfer of O.", "In 47 random cases with a rate, most of them small, a separate search from other random starts gave one over ten times higher in 1 (2%), by 300,000 times, and over ten times lower in 2.", "DFT refines only the potential's lowest saddle for a stage, unless that fails. "], "molecules": {"TaCl5": {"spin": "singlet", "reacting_bonds": ["Ta–Cl 2.27 Å, order 1.22"], "charges_e": ["Ta +0.61"], "dipole_D": 0.0, "symmetry_number": 6}, "BH3": {"spin": "singlet", "reacting_bonds": ["B–H 1.20 Å, order 0.98"], "charges_e": ["B +0.18"], "dipole_D": 0.0, "symmetry_number": 6}, "TaHCl4": {"spin": "singlet", "reacting_bonds": ["Ta–H 1.73 Å, order 0.96"], "charges_e": ["Ta +0.58"], "dipole_D": 0.38, "symmetry_number": 2}, "BH2Cl": {"spin": "singlet", "reacting_bonds": ["B–Cl 1.74 Å, order 1.32"], "charges_e": ["B +0.17"], "dipole_D": 0.64, "symmetry_number": 2}}, "reaction_enthalpy_at_298_K_kJ_mol": {"ωB97M-V": 17.5, "PW6B95-D3(BJ)": 21.9, "PBE0-D3(BJ)": 18.5, "r²SCAN-D4": 25.0, "CCSD(T)": 22.5, "range": "7.5 kJ/mol, 36% of their mean size", "signs": "agree"}, "of_which_zero_point_kJ_mol": 3.5, "reaction_entropy_at_298_K_J_mol_K": 28.8, "ωB97M-V_reaction_free_energy_at_1_bar_kJ_mol": {"100 °C": 6.6, "200 °C": 3.6, "300 °C": 0.7, "400 °C": -2.2}, "paths": [{"whole_spin": "singlet", "tries": 64, "path": "The lowest found. A lower one may exist.", "stages": [{"no_barrier": "On the potential the free reactants can fall together into an intermediate with both the old and the new bonds with no barrier. ωB97X-D3(BJ) single points at 22 places on that approach, from +1 to -91 kJ/mol over those molecules in their lowest spins, show none over 4 kJ/mol, though one between two of them wouldn't show, and that functional and basis tend to bind more than ωB97M-V does."}, {"no_barrier": "On the potential the free products can fall together into an intermediate with both the old and the new bonds with no barrier. ωB97X-D3(BJ) single points at 20 places on that approach, from +1 to -126 kJ/mol over those molecules in their lowest spins, show none over 4 kJ/mol, though one between two of them wouldn't show, and that functional and basis tend to bind more than ωB97M-V does."}], "lowest_complexes_found": [{"what": "an intermediate with both the old and the new bonds", "enthalpy_over_the_free_reactants_at_298_K_kJ_mol": {"ωB97M-V": -72.0, "PW6B95-D3(BJ)": -80.5, "PBE0-D3(BJ)": -84.3, "r²SCAN-D4": -78.5, "range": "12.3 kJ/mol, 16% of their mean size", "signs": "agree"}, "entropy_at_298_K_J_mol_K": -142.9, "parting": ["Ta–Cl 2.47 Å, order 0.63", "B–H 1.28 Å, order 0.55"], "forming": ["Ta–H 1.96 Å, order 0.37", "B–Cl 1.95 Å, order 0.73"], "other_bonds_between_the_two": ["Ta–B 2.71 Å, order 0.21"], "charge_on_the_first_reactants_atoms_e": 0.18}]}], "rates": {"no_saddle": "The methods enter only by the reaction's free energy, so their agreement says nothing of the rate's error.", "°C": [100, 200, 300, 400], "log10_rate_constant_cm3_per_molecule_and_s": {"ωB97M-V": [-10.4, -9.9, -9.6, -9.4], "PW6B95-D3(BJ)": [-11.0, -10.3, -9.9, -9.7], "PBE0-D3(BJ)": [-10.6, -10.0, -9.7, -9.5], "r²SCAN-D4": [-11.5, -10.7, -10.2, -9.8], "CCSD(T)": [-11.1, -10.4, -10.0, -9.7], "range": [1.1, 0.8, 0.6, 0.4]}, "ωB97M-V_log10_chance_per_collision": [-1.2, -0.7, -0.5, -0.3], "ωB97M-V_limited_at_300_°C_by": "the products' parting, so this is only a ceiling, and the need to line up can make the real rate far lower"}, "run_times": ["search over shapes, conformers and spins, with the learned potential OrbMol-v2, 4 runs (4 to 6 atoms): 12 to 27 s each on 4 vCPUs (AMD EPYC).", "ωB97X-D3(BJ) relaxations and vibrations, and single points in four functionals, in PySCF, 2 runs (6 atoms): 256 to 623 s each on 8 vCPUs (AMD EPYC, Intel Xeon).", "ωB97X-D3(BJ) relaxations and vibrations, and single points in four functionals, in PySCF, 2 runs (4 atoms): 14 to 18 s each on 4 vCPUs (AMD EPYC).", "search for a reaction's path, with the learned potential OrbMol-v2 (10 atoms): 135 s on 16 vCPUs (Intel Xeon).", "ωB97X-D3(BJ) single points along a path, in PySCF, 2 runs (10 atoms): 242 to 288 s each on 8 vCPUs (AMD EPYC).", "ωB97X-D3(BJ) relaxation of a complex, its vibrations, and single points in four functionals, in PySCF (10 atoms): 703 s on 8 vCPUs (AMD EPYC).", "CCSD(T) in a triple-zeta basis, and MP2 in that and a quadruple-zeta one, in PySCF (6 atoms): 460 s on 16 vCPUs (AMD EPYC).", "CCSD(T) in a triple-zeta basis, and MP2 in that and a quadruple-zeta one, in PySCF, 2 runs (4 atoms): 5 to 42 s each on 4 vCPUs (AMD EPYC).", "CCSD(T) in a triple-zeta basis, and MP2 in that and a quadruple-zeta one, in PySCF (6 atoms): 535 s on 8 vCPUs (AMD EPYC)."]}